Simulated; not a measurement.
{"formula": "Sr2Rh6As5", "space_group": "I4/mmm", "property": "plasma frequency and Fermi velocity", "method": {"name": "r²SCAN", "program": "The DFT code and BoltzTraP2 26.3.1", "known_error": "In our tests on 28 metals, its plasma frequencies missed the measured ones by 13% in the median and were mostly too high, most of all in the magnets Fe and FeSn, at 1.7 and 2.6 times the measured."}, "notes": ["BoltzTraP2 interpolated the bands from 572 irreducible k-points. The sums over the Fermi surface are at 300 K, without spin–orbit coupling. The plasma frequency is Drude's, unscreened. All electrons are taken to have one mean free path λ, which isn't calculated. Correlations that make electrons heavier are left out."], "structure": {"cell": {"a": 4.038, "c": 30.123}, "sites": [["Sr", "4e", 0, 0, 0.1466], ["Rh", "4d", 0, 0.5, 0.25], ["Rh", "8g", 0, 0.5, 0.0486], ["As", "2a", 0, 0, 0], ["As", "4e", 0, 0, 0.2957], ["As", "4e", 0, 0, 0.4069]], "relaxed_in": "r²SCAN", "starting_structure": "a guess, made by putting other elements into another crystal's structure, and relaxing or resizing it with learned potentials"}, "values": {"plasma_frequency_eV": 3.36, "rms_fermi_velocity_1e5_m_per_s": 4.33, "resistivity_times_mean_free_path_1e-16_ohm_m2": 19.9, "lowest_plasma_frequency_eV": 2.63, "highest_plasma_frequency_eV": 3.67, "resistivity_times_mean_free_path_along_best_axis_1e-16_ohm_m2": 16.9, "resistivity_times_mean_free_path_along_worst_axis_1e-16_ohm_m2": 30.8}, "ground_state": {"method": "r²SCAN", "program": "dft", "energy_above_hull_meV_per_atom": 1, "magnetic_order": "none"}, "notes_on_the_results": {"notes": ["The plasma frequency is 3.67 eV in the ab plane and 2.63 along c, with a root mean square of 3.36. On their own k-mesh, these sums have 0.44 states per eV and atom at the Fermi level.", "The resistivity times λ is 16.9 × 10⁻¹⁶ Ω m² in the ab plane and 30.8 along c, with a harmonic mean of 19.9."]}, "run_times": {"this_property": ["r²SCAN single point with band energies (13 atoms, 200 k-points, bands at 40 k-points): 18 s on 4 vCPUs (AMD EPYC).", "r²SCAN single point with band energies, 6 runs (13 atoms, 200 k-points): from 17 s (bands at 106 k-points) to 43 s (bands at 320 k-points) on 16 vCPUs (AMD EPYC), summing to 3.0 min.", "BoltzTraP2, band interpolation and Boltzmann transport, 4 runs (13 atoms, 9 bands): from 4 s (40 irreducible k-points) to 7 s (572 irreducible k-points) on 4 vCPUs (AMD EPYC), summing to 19 s.", "Together these used 50 vCPU-minutes."]}}